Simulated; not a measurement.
{"property": "how strain changes a point defect's energies", "host": "bixbyite In2O3", "formula": "In2O3", "defect": "Bi on a site of In", "symbol": "Bi_In", "method": "Plane-wave PAW DFT, in a supercell of 160 sites with one k-point away from Γ, Gaussian smearing of 0.01 eV and no symmetry, at 0 K and without vibrations, dispersion or spin–orbit coupling. Each charge starts from its own lowest site, structure and spin, which a search of many sites, rebonded shapes and random moves had found in r²SCAN and HSE06, without strain. HSE06 relaxed the atoms to 0.005 eV/Å without strain, and to 0.01 at each strain of the series. DD-r²SCAN and r²SCAN each moved the atoms again, without strain. Each method has its own lattice and elastic constants, and its cutoff's middle is 510 eV in HSE06, 570 eV in DD-r²SCAN and 570 eV in r²SCAN. DD-r²SCAN is a dielectric-dependent global hybrid on r²SCAN, whose 23.2% of exact exchange is the inverse of r²SCAN's optical permittivity. Each relaxed cell was searched for lower electronic states, with an open shell's net spin held. A strained one starts from the unstrained structure and magnetic order, so another form may come lower under strain. Dipoles come from the stress less the perfect supercell's, averaged over the defect's own symmetry. Charged formation energies have Kumagai and Oba's correction, with r²SCAN's static permittivity and its slope in the strain. Their dipoles take the band edge's own slope, in place of the program's estimated offset.", "known_error": "Against measurements, and as a share of their mean size, HSE06 missed the volumes of 12 dopants in Si, Ge, GaAs and diamond by 20% on average, the pressure shifts of 16 levels in Si, Ge, GaAs and InP by 19%, and the traceless dipoles of 6 defects in Si and diamond by 26%, with every clear sign right. Most of those levels' shifts are largely the band's own. No other host was checked, and so no oxide or nitride.", "definitions": "Strain and stress are positive in tension. The conventional cell's a lies along x and its b in the plane of x and y, and tensors are listed as xx, yy, zz, yz, xz and xy. The elastic dipole is minus the formation energy's slope in the strain, with the atoms' chemical potentials fixed. The relaxation volume is that energy's slope in the pressure, where 1 Å³ is 6.24 meV/GPa. It's the crystal's change of volume at a fixed number of sites. An atom's listed neighbours are only its nearest, and may leave out bonds that are over about a tenth longer. A charged defect's values depend on where its electrons go, and have the Fermi level tied to the valence band's top unless they name the conduction band. Where a strain splits either edge, dipoles and slopes take its mean, while the series takes the highest valence state and the lowest conduction one. Under biaxial strain the crystal is a film on the named plane with a free face, and under uniaxial stress a bar along the named direction with free sides, both by linear elasticity. Slopes are for the printed orientation under each equivalent plane or direction. The series takes at each sign the one that lowers the energy most, as if the defect could turn. Each charge is oriented and turned by itself, so the difference of two charges' printed slopes needn't be a level's. The values hold only for the printed form and its copies under the host's symmetry. Any form on an unlike site or along an unlike bond wasn't strained, though it can lie close in energy and have slopes of the other sign.", "notes": ["All the methods share a supercell and k-point that needn't have the host's symmetry. Where an unpaired electron has nearly equal orbitals to choose from, that can pick one or turn the dipole."], "host_crystal": {"space_group": "Ia-3", "a_b_c_Å": {"HSE06": [10.139, 10.139, 10.139], "DD-r²SCAN": [10.079, 10.079, 10.079], "r²SCAN": [10.157, 10.157, 10.157]}, "volume_per_atom_Å3": {"HSE06": 13.03, "DD-r²SCAN": 12.8, "r²SCAN": 13.1}, "bulk_modulus_GPa": {"HSE06": 171, "DD-r²SCAN": 186, "r²SCAN": 169}, "elastic_constants_in_HSE06_GPa": {"C11": 260, "C12": 127, "C44": 67}, "band_gap_eV": {"HSE06": 2.64, "DD-r²SCAN": 3.67, "r²SCAN": 1.67}, "gap_under_pressure_meV_per_GPa": {"HSE06": 37.1, "DD-r²SCAN": 35.6, "r²SCAN": 33.7}, "dipole_to_add_per_unit_charge_for_the_conduction_band_in_HSE06_eV": [6.3, 6.3, 6.3, 0.0, 0.0, 0.0]}, "states": [{"charge": 2, "net_spin_μB": 0, "structure_in_HSE06": {"point_group_within_0.1_Å": "-3", "in_words": "One Bi has 6 O at 2.10 Å, and lies on a site of In, which in the perfect crystal has 6 neighbours at a mean 2.18 Å.", "nearest_atoms_Å": ["Bi 0.00 0.00 0.00", "O 1.38 0.90 1.30", "O -0.90 -1.30 1.38", "O -1.38 -0.90 -1.30", "O -1.30 1.38 0.90", "O 1.30 -1.38 -0.90", "O 0.90 1.30 -1.38"]}, "Bader_charges_and_volumes_in_HSE06": "Bi +2.65 e and 12.6 Å³; the perfect host's In +1.97 e and 12.1 Å³; the perfect host's O -1.32 e and 13.6 Å³", "elastic_dipole_eV": {"HSE06": [4.5, 4.5, 4.5, -1.2, 1.2, -1.2], "DD-r²SCAN": [4.5, 4.5, 4.5, -1.1, 1.1, -1.1], "r²SCAN": [5.4, 5.4, 5.4, -1.0, 1.0, -1.0]}, "relaxation_volume_Å3": {"HSE06": 4.2, "DD-r²SCAN": 3.9, "r²SCAN": 5.1}, "relaxation_volume_with_the_Fermi_level_at_the_conduction_band_Å3": {"HSE06": 16.1, "DD-r²SCAN": 15.3, "r²SCAN": 15.9}, "slopes_of_the_formation_energy": {"meV_per_%_of_biaxial_strain": {"(0 0 1), (0 1 0), (1 0 0)": {"HSE06": -46, "DD-r²SCAN": -44, "r²SCAN": -54}}, "meV_per_%_of_strain_under_uniaxial_stress": {"[1 1 0], [1 0 -1], [0 1 1]": {"HSE06": 1, "DD-r²SCAN": 0, "r²SCAN": -4}, "[1 -1 0], [1 0 1], [0 1 -1]": {"HSE06": -32, "DD-r²SCAN": -30, "r²SCAN": -32}}}}, {"charge": 1, "net_spin_μB": 1, "structure_in_HSE06": {"point_group_within_0.04_Å": "2", "in_words": "One Bi has 6 O at 2.17 to 2.25 Å, and lies on a site of In, which in the perfect crystal has 6 neighbours at a mean 2.19 Å. The largest moments, in μB, are 0.18 on Bi, 0.13 on O, 0.13 on O and 0.11 on O.", "nearest_atoms_Å": ["Bi 0.00 0.00 0.00", "O -1.14 0.98 1.56", "O 1.14 -0.98 1.56", "O -1.59 -1.34 -0.79", "O 1.59 1.34 -0.79", "O -1.20 1.45 -1.23", "O 1.20 -1.45 -1.23"]}, "Bader_charges_and_volumes_in_HSE06": "Bi +2.26 e and 15.4 Å³", "elastic_dipole_eV": {"HSE06": [6.7, 6.6, 6.7, 0.0, 0.0, -0.3], "DD-r²SCAN": [7.0, 6.9, 7.1, 0.0, 0.0, -0.4], "r²SCAN": [7.2, 7.1, 7.3, 0.0, 0.0, -0.4]}, "relaxation_volume_Å3": {"HSE06": 6.2, "DD-r²SCAN": 6.1, "r²SCAN": 6.8}, "relaxation_volume_with_the_Fermi_level_at_the_conduction_band_Å3": {"HSE06": 12.2, "DD-r²SCAN": 11.8, "r²SCAN": 12.2}, "slopes_of_the_formation_energy": {"meV_per_%_of_biaxial_strain": {"(0 0 1)": {"HSE06": -67, "DD-r²SCAN": -68, "r²SCAN": -70}, "(0 1 0)": {"HSE06": -70, "DD-r²SCAN": -71, "r²SCAN": -74}, "(1 0 0)": {"HSE06": -68, "DD-r²SCAN": -70, "r²SCAN": -72}}, "meV_per_%_of_strain_under_uniaxial_stress": {"[1 1 0]": {"HSE06": -18, "DD-r²SCAN": -17, "r²SCAN": -18}, "[1 -1 0]": {"HSE06": -27, "DD-r²SCAN": -29, "r²SCAN": -29}, "[1 0 -1], [1 0 1], [0 1 -1], [0 1 1]": {"HSE06": -23, "DD-r²SCAN": -24, "r²SCAN": -25}}}}, {"charge": 0, "net_spin_μB": 0, "structure_in_HSE06": {"point_group_within_0.1_Å": "2", "in_words": "One Bi has 6 O at 2.25 to 2.35 Å, and lies on a site of In, which in the perfect crystal has 6 neighbours at a mean 2.19 Å.", "nearest_atoms_Å": ["Bi 0.00 0.00 0.00", "O 1.04 -1.60 -1.20", "O -1.04 -1.60 1.20", "O 1.39 0.88 1.64", "O -1.39 0.88 -1.64", "O 1.51 1.28 -1.26", "O -1.51 1.28 1.26"]}, "Bader_charges_and_volumes_in_HSE06": "Bi +2.01 e and 17.3 Å³", "elastic_dipole_eV": {"HSE06": [9.9, 10.4, 10.1, 0.0, -1.7, 0.0], "DD-r²SCAN": [10.6, 11.2, 10.8, 0.0, -1.9, 0.0], "r²SCAN": [9.8, 10.3, 10.0, 0.0, -1.7, 0.0]}, "relaxation_volume_Å3": {"HSE06": 9.5, "DD-r²SCAN": 9.4, "r²SCAN": 9.5}, "slopes_of_the_formation_energy": {"meV_per_%_of_biaxial_strain": {"(0 0 1)": {"HSE06": -104, "DD-r²SCAN": -109, "r²SCAN": -101}, "(0 1 0)": {"HSE06": -99, "DD-r²SCAN": -101, "r²SCAN": -96}, "(1 0 0)": {"HSE06": -109, "DD-r²SCAN": -113, "r²SCAN": -105}}, "meV_per_%_of_strain_under_uniaxial_stress": {"[1 1 0], [1 -1 0]": {"HSE06": -35, "DD-r²SCAN": -38, "r²SCAN": -34}, "[1 0 -1]": {"HSE06": -56, "DD-r²SCAN": -59, "r²SCAN": -55}, "[1 0 1]": {"HSE06": -11, "DD-r²SCAN": -10, "r²SCAN": -11}, "[0 1 -1], [0 1 1]": {"HSE06": -37, "DD-r²SCAN": -39, "r²SCAN": -36}}}}], "levels": [{"transition": "(+2/+1)", "notes": ["These charges' lowest forms are different centres, on unlike sites. So this level and its shifts hold only if the defect can move from one to the other."], "above_the_valence_band_eV": {"HSE06": 1.72, "DD-r²SCAN": 2.25, "r²SCAN": 0.93}, "growth_of_its_distance_from_the_valence_band_meV_per_GPa": {"HSE06": 13, "DD-r²SCAN": 14, "r²SCAN": 11}, "growth_of_its_distance_from_the_conduction_band_meV_per_GPa": {"HSE06": 24, "DD-r²SCAN": 22, "r²SCAN": 23}}, {"transition": "(+1/0)", "above_the_valence_band_eV": {"HSE06": 1.76, "DD-r²SCAN": 2.3, "r²SCAN": 1.12}, "growth_of_its_distance_from_the_valence_band_meV_per_GPa": {"HSE06": 20, "DD-r²SCAN": 21, "r²SCAN": 17}, "growth_of_its_distance_from_the_conduction_band_meV_per_GPa": {"HSE06": 17, "DD-r²SCAN": 15, "r²SCAN": 17}}], "agreement_of_the_methods": "Each of the defect's volumes and slopes has 3 methods. Of the 24 that aren't close to zero, they agree on every sign, and their range is a median 7% of the largest size. They agree on the order of the charges' volumes.", "series_in_HSE06": {"hydrostatic_pressure": {"volume_change_%": [-1.5, 0.0, 1.5], "pressure_GPa": [2.66, 0.0, -2.47], "band_gap_eV": [2.734, 2.637, 2.543], "charge_+2": {"change_in_formation_energy_meV": [69, 0, -68], "the_same_at_the_conduction_band_meV": [262, 0, -257], "mean_distance_from_Bi_to_its_6_nearest_O_Å": [2.09, 2.098, 2.105]}, "charge_+1": {"change_in_formation_energy_meV": [102, 0, -98], "the_same_at_the_conduction_band_meV": [198, 0, -193], "mean_distance_from_Bi_to_its_6_nearest_O_Å": [2.204, 2.213, 2.222]}, "charge_0": {"change_in_formation_energy_meV": [155, 0, -150], "mean_distance_from_Bi_to_its_6_nearest_O_Å": [2.3, 2.309, 2.318]}, "(+2/+1)_between_different_centres_above_the_valence_band_eV": [1.754, 1.721, 1.691], "(+1/0)_above_the_valence_band_eV": [1.817, 1.763, 1.712]}, "biaxial_strain_on_(0 0 1)_unless_another_is_named": {"strain_%": [-2.0, -1.0, 0.0, 1.0, 2.0], "stress_GPa": [-5.54, -2.7, 0.0, 2.56, 4.99], "volume_change_per_unit_strain": 1.02, "band_gap_eV": [2.72, 2.685, 2.637, 2.558, 2.467], "rise_of_the_valence_top_beyond_its_mean_slope_meV": [38, 15, 0, 13, 33], "charge_+2": {"change_in_formation_energy_meV": [165, 76, 0, -22, -32], "the_same_at_the_conduction_band_meV": [330, 171, 0, -181, -373], "mean_distance_from_Bi_to_its_6_nearest_O_Å": [2.088, 2.093, 2.098, 2.103, 2.108]}, "charge_+1": {"plane": ["(0 0 1)", "(0 0 1)", null, "(0 1 0)", "(0 1 0)"], "change_in_formation_energy_meV": [167, 81, 0, -58, -111], "the_same_at_the_conduction_band_meV": [250, 129, 0, -138, -281], "mean_distance_from_Bi_to_its_6_nearest_O_Å": [2.201, 2.207, 2.213, 2.219, 2.225]}, "charge_0": {"plane": ["(0 1 0)", "(0 1 0)", null, "(1 0 0)", "(1 0 0)"], "change_in_formation_energy_meV": [190, 97, 0, -111, -224], "mean_distance_from_Bi_to_its_6_nearest_O_Å": [2.295, 2.302, 2.309, 2.314, 2.32]}, "(+2/+1)_between_different_centres_above_the_valence_band_eV": [1.724, 1.726, 1.721, 1.685, 1.642], "(+1/0)_above_the_valence_band_eV": [1.786, 1.779, 1.763, 1.711, 1.65]}, "uniaxial_stress_along_[1 1 0]_unless_another_is_named": {"strain_%": [-1.0, 0.0, 1.0], "stress_GPa": [-1.81, 0.0, 1.74], "volume_change_per_unit_strain": 0.35, "band_gap_eV": [2.654, 2.637, 2.612], "rise_of_the_valence_top_beyond_its_mean_slope_meV": [5, 0, 3], "charge_+2": {"direction": ["[1 1 0]", null, "[1 -1 0]"], "change_in_formation_energy_meV": [10, 0, -26], "the_same_at_the_conduction_band_meV": [43, 0, -77], "mean_distance_from_Bi_to_its_6_nearest_O_Å": [2.096, 2.098, 2.099]}, "charge_+1": {"direction": ["[1 1 0]", null, "[1 -1 0]"], "change_in_formation_energy_meV": [23, 0, -23], "the_same_at_the_conduction_band_meV": [40, 0, -49], "mean_distance_from_Bi_to_its_6_nearest_O_Å": [2.212, 2.213, 2.216]}, "charge_0": {"direction": ["[1 0 1]", null, "[1 0 -1]"], "change_in_formation_energy_meV": [11, 0, -55], "mean_distance_from_Bi_to_its_6_nearest_O_Å": [2.307, 2.309, 2.312]}, "(+2/+1)_between_different_centres_above_the_valence_band_eV": [1.734, 1.721, 1.724], "(+1/0)_above_the_valence_band_eV": [1.751, 1.763, 1.731]}}, "run_times": ["HSE06 relaxation and search for lower states of the perfect supercell, in the DFT code (160 atoms): 33 s on one H200.", "HSE06 relaxation and search for lower states, in the DFT code, 3 runs (160 atoms): 34 to 53 s each on one H100.", "HSE06 relaxations and searches for lower states under strain of the perfect supercell, in the DFT code (160 atoms): 53 s on one H100.", "HSE06 relaxations and searches for lower states under strain of the perfect supercell, in the DFT code, 7 runs (160 atoms): 62 to 116 s each on one H200.", "HSE06 relaxations and searches for lower states under strain, in the DFT code, 3 runs (160 atoms): 223 to 236 s each on one H100.", "DD-r²SCAN relaxation and search for lower states of the perfect supercell, in the DFT code (160 atoms): 50 s on one H100.", "DD-r²SCAN relaxation and search for lower states, in the DFT code, 3 runs (160 atoms): 45 to 73 s each on one H100.", "r²SCAN relaxation and search for lower states of the perfect supercell, in the DFT code (160 atoms): 91 s on 16 vCPUs (AMD EPYC).", "r²SCAN relaxation and search for lower states, in the DFT code, 3 runs (160 atoms): 99 to 300 s each on 16 vCPUs (AMD EPYC, Intel Xeon)."]}